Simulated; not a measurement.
{"series": "Diffusion of H along the (10-11)[1-210] symmetric tilt boundary of metals", "what_changes": "the host", "about": "These values are gathered from the members' own records, and the series may have further members that aren't given here. A pair of members is compared in the methods that have both. The methods disagree on it if two put it in opposite orders, each by more than any stated margin, and it's otherwise too close to tell if one is within that margin. Signs are counted likewise. A percentage is null where the mean size is within the margin. Agreement between methods doesn't show that they're right.", "quantities": [{"quantity": "activation energy in the easiest direction, in eV", "methods_and_checks": [{"for": ["Ti (hcp)", "Ru (hcp)"], "about": "r²SCAN forms and saddles in the DFT code, from a learned potential's search, with the other methods as single points on those structures, scaled to their own lattices. They're at 0 K, with one defect in a small periodic cell. Each activation energy counts from the lowest state in its own cell, so a boundary that binds the mover can have a higher one than the crystal and still carry more. H, B, C, N and O were made to travel only as interstitials. This sort missed its lab check, of activation energies in metals. Differences between guests in one metal were off by 0.41 eV, or 148% of their measured size. Differences between metals' self-diffusion were off by 0.50 eV, or 54% of their measured size. Most guests' measurements are of the triple product, which includes segregation, and were compared with the route's top over the guest in the perfect crystal. The median of three of our higher-energy boundaries stood for a polycrystal. Each was taken in its easiest direction, though a real polycrystal needs the harder ones too."}, {"for": ["Co (hcp)"], "about": "Each activation energy counts from the lowest state in its own cell, so a boundary that binds the mover can have a higher one than the crystal and still carry more. H, B, C, N and O were made to travel only as interstitials. This sort missed its lab check, of activation energies in metals. Differences between guests in one metal were off by 0.41 eV, or 148% of their measured size. Differences between metals' self-diffusion were off by 0.50 eV, or 54% of their measured size. Most guests' measurements are of the triple product, which includes segregation, and were compared with the route's top over the guest in the perfect crystal. The median of three of our higher-energy boundaries stood for a polycrystal. Each was taken in its easiest direction, though a real polycrystal needs the harder ones too."}], "members": [{"member": "Ti (hcp)", "r²SCAN": 0.43, "PBEsol": 0.42, "RPBE": 0.37}, {"member": "Co (hcp)"}, {"member": "Ru (hcp)", "r²SCAN": 0.38, "PBEsol": 0.43, "RPBE": 0.35}]}, {"quantity": "segregation energy of the lowest state, in eV (negative where it's bound)", "methods_and_checks": [{"for": ["Ti (hcp)", "Ru (hcp)"], "about": "r²SCAN forms and saddles in the DFT code, from a learned potential's search, with the other methods as single points on those structures, scaled to their own lattices. They're at 0 K, with one defect in a small periodic cell. Each activation energy counts from the lowest state in its own cell, so a boundary that binds the mover can have a higher one than the crystal and still carry more. H, B, C, N and O were made to travel only as interstitials. This sort missed its lab check, of activation energies in metals. Differences between guests in one metal were off by 0.41 eV, or 148% of their measured size. Differences between metals' self-diffusion were off by 0.50 eV, or 54% of their measured size. Most guests' measurements are of the triple product, which includes segregation, and were compared with the route's top over the guest in the perfect crystal. The median of three of our higher-energy boundaries stood for a polycrystal. Each was taken in its easiest direction, though a real polycrystal needs the harder ones too."}, {"for": ["Co (hcp)"], "about": "Each activation energy counts from the lowest state in its own cell, so a boundary that binds the mover can have a higher one than the crystal and still carry more. H, B, C, N and O were made to travel only as interstitials. This sort missed its lab check, of activation energies in metals. Differences between guests in one metal were off by 0.41 eV, or 148% of their measured size. Differences between metals' self-diffusion were off by 0.50 eV, or 54% of their measured size. Most guests' measurements are of the triple product, which includes segregation, and were compared with the route's top over the guest in the perfect crystal. The median of three of our higher-energy boundaries stood for a polycrystal. Each was taken in its easiest direction, though a real polycrystal needs the harder ones too."}], "members": [{"member": "Ti (hcp)", "r²SCAN": -0.09, "PBEsol": -0.09, "RPBE": -0.09}, {"member": "Co (hcp)"}, {"member": "Ru (hcp)", "r²SCAN": -0.06, "PBEsol": -0.07, "RPBE": -0.05}]}, {"quantity": "activation energy in the easiest direction less the perfect crystal's, in eV", "methods_and_checks": [{"for": ["Ti (hcp)", "Ru (hcp)"], "about": "r²SCAN forms and saddles in the DFT code, from a learned potential's search, with the other methods as single points on those structures, scaled to their own lattices. They're at 0 K, with one defect in a small periodic cell. Each activation energy counts from the lowest state in its own cell, so a boundary that binds the mover can have a higher one than the crystal and still carry more. H, B, C, N and O were made to travel only as interstitials. This sort missed its lab check, of activation energies in metals. Differences between guests in one metal were off by 0.41 eV, or 148% of their measured size. Differences between metals' self-diffusion were off by 0.50 eV, or 54% of their measured size. Most guests' measurements are of the triple product, which includes segregation, and were compared with the route's top over the guest in the perfect crystal. The median of three of our higher-energy boundaries stood for a polycrystal. Each was taken in its easiest direction, though a real polycrystal needs the harder ones too."}, {"for": ["Co (hcp)"], "about": "Each activation energy counts from the lowest state in its own cell, so a boundary that binds the mover can have a higher one than the crystal and still carry more. H, B, C, N and O were made to travel only as interstitials. This sort missed its lab check, of activation energies in metals. Differences between guests in one metal were off by 0.41 eV, or 148% of their measured size. Differences between metals' self-diffusion were off by 0.50 eV, or 54% of their measured size. Most guests' measurements are of the triple product, which includes segregation, and were compared with the route's top over the guest in the perfect crystal. The median of three of our higher-energy boundaries stood for a polycrystal. Each was taken in its easiest direction, though a real polycrystal needs the harder ones too."}], "members": [{"member": "Ti (hcp)", "r²SCAN": -0.12, "PBEsol": -0.12, "RPBE": -0.1}, {"member": "Co (hcp)"}, {"member": "Ru (hcp)", "r²SCAN": -0.14, "PBEsol": -0.16, "RPBE": -0.14}]}, {"quantity": "activation energy of that mover's dilute flux in the easiest direction less the perfect crystal's, in eV (with the segregation energy counted)", "methods_and_checks": [{"for": ["Ti (hcp)", "Ru (hcp)"], "about": "r²SCAN forms and saddles in the DFT code, from a learned potential's search, with the other methods as single points on those structures, scaled to their own lattices. They're at 0 K, with one defect in a small periodic cell. Each activation energy counts from the lowest state in its own cell, so a boundary that binds the mover can have a higher one than the crystal and still carry more. H, B, C, N and O were made to travel only as interstitials. This sort missed its lab check, of activation energies in metals. Differences between guests in one metal were off by 0.41 eV, or 148% of their measured size. Differences between metals' self-diffusion were off by 0.50 eV, or 54% of their measured size. Most guests' measurements are of the triple product, which includes segregation, and were compared with the route's top over the guest in the perfect crystal. The median of three of our higher-energy boundaries stood for a polycrystal. Each was taken in its easiest direction, though a real polycrystal needs the harder ones too."}, {"for": ["Co (hcp)"], "about": "Each activation energy counts from the lowest state in its own cell, so a boundary that binds the mover can have a higher one than the crystal and still carry more. H, B, C, N and O were made to travel only as interstitials. This sort missed its lab check, of activation energies in metals. Differences between guests in one metal were off by 0.41 eV, or 148% of their measured size. Differences between metals' self-diffusion were off by 0.50 eV, or 54% of their measured size. Most guests' measurements are of the triple product, which includes segregation, and were compared with the route's top over the guest in the perfect crystal. The median of three of our higher-energy boundaries stood for a polycrystal. Each was taken in its easiest direction, though a real polycrystal needs the harder ones too."}], "members": [{"member": "Ti (hcp)", "r²SCAN": -0.2, "PBEsol": -0.21, "RPBE": -0.19}, {"member": "Co (hcp)"}, {"member": "Ru (hcp)", "r²SCAN": -0.2, "PBEsol": -0.23, "RPBE": -0.2}]}]}